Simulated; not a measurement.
{"series": "Adsorption of SiMe3(NMe2) on hydroxylated (0001) faces of semiconductors", "what_changes": "the compound", "about": "These values are gathered from the members' own records, and the series may have further members that aren't given here. A pair of members is compared in the methods that have both. The methods disagree on it if two put it in opposite orders, each by more than any stated margin, and it's otherwise too close to tell if one is within that margin. Signs are counted likewise. A percentage is null where the mean size is within the margin. Agreement between methods doesn't show that they're right.", "quantities": [{"quantity": "adsorption energy, in eV", "methods_and_checks": ["Plane-wave PAW DFT, with one adsorbate in a periodic slab's cell. A learned potential proposed the poses, r²SCAN+rVV10 relaxed the best, and the other functionals took its lowest structure, which they relaxed again on metals and left as it was elsewhere, so another form may be lower in them. Each value is for the lowest structure found in which the adsorbate stays whole, counted from the clean slab and the free adsorbate, and is negative for binding. A member that reacted in every start, or in effect in its lowest structure, is missing. Reactions weren't searched for and no barrier was calculated, so a member with no remark on a lower product may be only metastable too. Members can also differ in their cell, as each one's coverage shows, and unlike surfaces in their slab's thickness and in how fully they're ended."], "members": [{"member": "4H-SiC(0001), with one OH on each top Si atom", "note": "1.0 per nm²; hydrogen-bonded; its class is unchecked against measurements", "r²SCAN+rVV10": -0.64, "rev-vdW-DF2": -0.55, "RPBE-D3": -0.57, "HSE06-D3": -0.63, "ωB97M-V": -0.69}, {"member": "AlN(0001), with OH on three in four of the top Al atoms and H₂O on the rest", "note": "1.0 per nm²; hydrogen-bonded; counted from a metastable form of the clean slab; its class is unchecked against measurements", "r²SCAN+rVV10": -0.7, "rev-vdW-DF2": -0.61, "RPBE-D3": -0.65, "HSE06-D3": -0.69, "ωB97M-V": -0.73}, {"member": "GaN(0001), with OH on three in four of the top Ga atoms and H₂O on the rest", "note": "1.0 per nm²; hydrogen-bonded; counted from a metastable form of the clean slab; the search also met a lower product of a reaction, at -0.91 eV in r²SCAN+rVV10; its class is unchecked against measurements", "r²SCAN+rVV10": -0.67, "rev-vdW-DF2": -0.57, "RPBE-D3": -0.59, "HSE06-D3": -0.67, "ωB97M-V": -0.66}, {"member": "hydroxylated wurtzite ZnO(0001), with 5.6 bridging OH per nm²", "note": "0.9 per nm²; N bonded to the surface's Zn at 2.22 Å, with 5 Zn–O bonds of the slab opened; its class is unchecked against measurements", "r²SCAN+rVV10": -1.0, "rev-vdW-DF2": -0.69, "RPBE-D3": -1.16, "HSE06-D3": -1.02, "ωB97M-V": -0.99}], "agreement": {"margin": 0.05, "all methods": {"on_each_member's_sign": {"agree": 4, "disagree": 0}, "on_each_pair's_order": {"agree": 3, "disagree": 0, "too_close_to_tell": 3}}, "rev-vdW-DF2 against r²SCAN+rVV10": {"on_each_member's_sign": {"agree": 4, "disagree": 0}, "on_each_pair's_order": {"agree": 4, "disagree": 0, "too_close_to_tell": 2}, "mean_difference": 0.148, "mean_absolute_difference_as_percent_of_the_mean_size": 19.6, "mean_absolute_difference_in_changes_between_members_as_percent_of_their_mean_size": 60.4}, "RPBE-D3 against r²SCAN+rVV10": {"on_each_member's_sign": {"agree": 4, "disagree": 0}, "on_each_pair's_order": {"agree": 4, "disagree": 0, "too_close_to_tell": 2}, "mean_difference": 0.01, "mean_absolute_difference_as_percent_of_the_mean_size": 12.0, "mean_absolute_difference_in_changes_between_members_as_percent_of_their_mean_size": 66.7}, "HSE06-D3 against r²SCAN+rVV10": {"on_each_member's_sign": {"agree": 4, "disagree": 0}, "on_each_pair's_order": {"agree": 4, "disagree": 0, "too_close_to_tell": 2}, "mean_difference": 0.0, "mean_absolute_difference_as_percent_of_the_mean_size": 1.3, "mean_absolute_difference_in_changes_between_members_as_percent_of_their_mean_size": 9.0}, "ωB97M-V against r²SCAN+rVV10": {"on_each_member's_sign": {"agree": 4, "disagree": 0}, "on_each_pair's_order": {"agree": 3, "disagree": 0, "too_close_to_tell": 3}, "mean_difference": -0.015, "mean_absolute_difference_as_percent_of_the_mean_size": 3.3, "mean_absolute_difference_in_changes_between_members_as_percent_of_their_mean_size": 19.8}}}]}